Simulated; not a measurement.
{"formula": "CuScS2", "space_group": "C2/m", "property": "Bader charges", "method": {"name": "r²SCAN, with Bader's analysis of the density", "program": "our DFT code", "known_error": "In our tests on over 100 crystals, our DFT code's and VASP's mean charges of an element differed by 0.01 e in the median, and by about 0.3 e at most, in perchlorates, where our DFT code's match a calculation with all the electrons."}, "notes": ["A Bader charge is not an oxidation state: in a salt it's usually smaller, and in an alloy it also counts how the atoms share the space.", "Our own script averages the atoms' charges, and gives any maximum of the density on a bond between two like atoms of a non-metal or metalloid to those atoms.", "The remaining notes are on the crystal's structure and ground state.", "r²SCAN puts Cu's and Ag's filled d levels too high, so such a compound's gap is typically 0.6 to 1.1 eV too narrow, and can close."], "structure": {"cell": {"a": 13.703, "b": 3.73, "c": 6.441, "beta": 118.02}, "sites": [["Cu", "4i", 0.0573, 0, 0.3806], ["Sc", "4i", 0.2522, 0, 0.2557], ["S", "4i", 0.1316, 0, 0.7979], ["S", "4i", 0.3713, 0, 0.7061]], "relaxed_in": "r²SCAN", "starting_structure": "a guess, made by putting other elements into another crystal's structure, and relaxing or resizing it with learned potentials"}, "values": {"mean_charges_e": {"Cu": 0.54, "Sc": 1.83, "S": -1.19}, "mean_basin_volumes_Å3": {"Cu": 12.9, "Sc": 10.0, "S": 24.8}}, "ground_state": {"method": "r²SCAN", "program": "our DFT code", "energy_above_hull_meV_per_atom": 0, "magnetic_order": "none"}, "run_times": {"this_property": ["Our DFT code, r²SCAN single point with Bader charges (8 atoms, 240 k-points): 20 s on 4 vCPUs (AMD EPYC)."]}}